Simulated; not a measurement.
{"title": "Ordered monolayers of R–COOH (R = dodecyl) on bare Ni(111)", "method": "Plane-wave PAW DFT in VASP 6.6.1, at 0 K with no vibrations. rev-vdW-DF2 relaxed the structures, and r²SCAN+rVV10, optB88-vdW and BEEF-vdW are single points on those. The three vdW-DFs use VASP's recommended PAW datasets at 500 eV, and r²SCAN+rVV10 harder ones at 600 eV. The single points have real-space projectors, a dipole correction and on a metal a finer mesh of k-points than the relaxations. Smearing is Gaussian, of 0.15 eV on a metal and otherwise 0.03, and energies are extrapolated to none. At each density, rigid molecules with extended chains were packed from random starts, the learned potential PET-MAD-S with D3 relaxed and varied the best of those, and DFT relaxed the lowest few. The free molecule is the lowest of up to four conformers, with its chain extended. The face is a ferromagnet, with collinear spins.", "known_errors": "This kind of calculation missed our marks against measured monolayers, each of which was compared at its measured density, or else at the one with the lowest energy per molecule. For 33 layers the change of work function was off by 0.5 to 0.6 eV (69 to 87%, by the functional), mostly too negative, which is about as poor as guessing one value. Only 8 of those were measured from a clean face, and there rev-vdW-DF2 was off by 0.4 eV (56%). The tilts of 22 were off by 23° (109%), mostly too large. The thicknesses of 13 were off by 18%, and the densities of 18 by 19%, both mostly too small. The energies are unchecked. A second, harder search of 55 random layers found a packing over 0.1 eV lower for 3 of them, by up to 0.3 eV (16%). It moved their changes of work function, which depend strongly on the packing, by about 0.14 eV (12%) on average, and by up to 1.6 eV. Finer k-points moved 16 layers' energies by at most 0.02 eV (0.3% on average). The layer is a perfect crystal with at most three molecules in its cell, on a flat face. So small a cell can space the heads unevenly, which overstates a layer's crowding. A real layer has disordered chains, domains and pinholes, and may rebuild the face, as thiolates do on Cu, Ag and Au by binding adatoms. The search started from the stated form of the head, with acidic protons free to move, so another form may be lower. No barrier to forming the layer, or to its falling apart, was calculated. The energies leave out the entropy that a gas loses on binding, and any solvent, so they don't by themselves say which density forms. ", "face": {"name": "bare Ni(111)", "made": "The slab was cut from the bulk crystal, with 4 atomic layers. The lowest 2 are held at the bulk's places. It keeps the lattice constants of r²SCAN+rVV10, and was relaxed again in each layer's own cell."}, "molecule": {"formula": "C₁₃H₂₆O₂", "smiles": "OC(=O)CCCCCCCCCCCC", "R": "dodecyl"}, "equation": "R–COOH → RCOO* + ½ H₂", "notation": "* marks what is on the face, and a negative energy is downhill from the clean face and the gas. A tilt is from the face's normal, and the thickness runs from the clean face's highest atom to each molecule's highest, both other than H, and is averaged over the cell's molecules. The change of work function is that of the vacuum level over the face, against that under the slab. The change of moment is the whole cell's spin less the clean slab's, and is uncertain by about 0.2 μB, a third of a thiolate's.", "layers": [{"molecules_per_nm²": 5.5, "area_per_molecule_Å²": 18.2, "molecules_in_the_cell": 2, "k_points": "5×10, and 4×7 in r²SCAN+rVV10", "energy_of_the_equation_per_molecule_eV": {"rev-vdW-DF2": -1.75, "r²SCAN+rVV10": -2.11, "optB88-vdW": -2.3, "BEEF-vdW": -1.19}, "energy_per_area_in_rev-vdW-DF2_eV_per_nm²": -9.6, "change_of_work_function_eV": {"rev-vdW-DF2": -1.55, "r²SCAN+rVV10": -1.39, "optB88-vdW": -1.48, "BEEF-vdW": -1.34}, "change_of_moment_per_molecule_μB": {"rev-vdW-DF2": 0.2, "r²SCAN+rVV10": 0.0, "optB88-vdW": 0.1, "BEEF-vdW": 0.2}, "work_function_of_the_clean_slab_eV": {"rev-vdW-DF2": 5.37, "r²SCAN+rVV10": 5.02, "optB88-vdW": 5.39, "BEEF-vdW": 5.28}, "tilt_of_each_tail_degrees": [21, 23], "thickness_Å": 16.9, "gauche_bonds_within_the_cell's_tails": 0, "each_molecule's_bonds_to_the_face_Å": ["O–Ni 1.93, O–Ni 1.96", "O–Ni 1.94, O–Ni 1.95"], "packings_relaxed_with_the_potential": 80, "DFT's_other_packings_above_it_eV_per_molecule": [0.0, 0.09]}, {"molecules_per_nm²": 4.81, "area_per_molecule_Å²": 20.8, "molecules_in_the_cell": 1, "k_points": "8×10, and 6×7 in r²SCAN+rVV10", "energy_of_the_equation_per_molecule_eV": {"rev-vdW-DF2": -1.8, "r²SCAN+rVV10": -2.13, "optB88-vdW": -2.34, "BEEF-vdW": -1.36}, "energy_per_area_in_rev-vdW-DF2_eV_per_nm²": -8.7, "change_of_work_function_eV": {"rev-vdW-DF2": -1.55, "r²SCAN+rVV10": -1.41, "optB88-vdW": -1.49, "BEEF-vdW": -1.35}, "change_of_moment_per_molecule_μB": {"rev-vdW-DF2": 0.2, "r²SCAN+rVV10": 0.0, "optB88-vdW": 0.2, "BEEF-vdW": 0.2}, "work_function_of_the_clean_slab_eV": {"rev-vdW-DF2": 5.36, "r²SCAN+rVV10": 5.02, "optB88-vdW": 5.39, "BEEF-vdW": 5.28}, "tilt_of_each_tail_degrees": [34], "thickness_Å": 15.5, "gauche_bonds_within_the_cell's_tails": 0, "each_molecule's_bonds_to_the_face_Å": ["O–Ni 1.93, O–Ni 1.95"], "packings_relaxed_with_the_potential": 79, "DFT's_other_packings_above_it_eV_per_molecule": [0.1, 0.14]}, {"molecules_per_nm²": 3.85, "area_per_molecule_Å²": 26.0, "molecules_in_the_cell": 1, "k_points": "7×10, and 5×8 in r²SCAN+rVV10", "energy_of_the_equation_per_molecule_eV": {"rev-vdW-DF2": -1.8, "r²SCAN+rVV10": -2.14, "optB88-vdW": -2.31, "BEEF-vdW": -1.37}, "energy_per_area_in_rev-vdW-DF2_eV_per_nm²": -6.9, "change_of_work_function_eV": {"rev-vdW-DF2": -1.33, "r²SCAN+rVV10": -1.24, "optB88-vdW": -1.28, "BEEF-vdW": -1.16}, "change_of_moment_per_molecule_μB": {"rev-vdW-DF2": 0.1, "r²SCAN+rVV10": 0.2, "optB88-vdW": 0.1, "BEEF-vdW": 0.1}, "work_function_of_the_clean_slab_eV": {"rev-vdW-DF2": 5.37, "r²SCAN+rVV10": 5.0, "optB88-vdW": 5.39, "BEEF-vdW": 5.28}, "tilt_of_each_tail_degrees": [48], "thickness_Å": 13.0, "gauche_bonds_within_the_cell's_tails": 0, "each_molecule's_bonds_to_the_face_Å": ["O–Ni 1.94, O–Ni 1.94"], "packings_relaxed_with_the_potential": 73, "DFT's_other_packings_above_it_eV_per_molecule": [0.06, 0.14]}], "between_the_densities": {"molecules_per_nm²_with_the_lowest_energy_per_molecule": {"rev-vdW-DF2": 4.81, "r²SCAN+rVV10": 3.85, "optB88-vdW": 4.81, "BEEF-vdW": 3.85}, "one_density_is_within_0.05_eV_of_the_lowest_in_every_method": true, "energy_of_each_added_molecule_eV": {"from 3.85 to 4.81 per nm²": {"rev-vdW-DF2": -1.8, "r²SCAN+rVV10": -2.1, "optB88-vdW": -2.5, "BEEF-vdW": -1.3}, "from 4.81 to 5.50 per nm²": {"rev-vdW-DF2": -1.4, "r²SCAN+rVV10": -2.0, "optB88-vdW": -2.0, "BEEF-vdW": 0.0}}, "note": "An added molecule's energy is a small difference between two layers, which magnifies their errors several times."}, "structure_of_one_layer": {"molecules_per_nm²": 4.81, "cell_Å": [[-4.901, 0.0, 0.0], [0.0, -4.244, 0.0], [0.0, 0.0, 42.0]], "atoms_Å": ["Ni -2.45 -2.83 1.00 held", "Ni -1.23 -3.54 3.00 held", "Ni -4.89 0.01 5.03", "Ni -3.64 -0.71 7.10", "Ni 0.00 -2.83 1.00 held", "Ni -3.68 -3.54 3.00 held", "Ni -2.45 -0.01 5.00", "Ni -1.22 -0.72 6.95", "Ni -1.23 -0.71 1.00 held", "Ni 0.00 -1.41 3.00 held", "Ni -3.69 -2.11 5.05", "Ni -2.44 -2.83 6.96", "Ni -3.68 -0.71 1.00 held", "Ni -2.45 -1.41 3.00 held", "Ni -1.21 -2.13 5.01", "Ni -4.92 -2.84 7.14", "O -5.03 1.17 9.07", "C -4.29 0.29 9.63", "O -3.51 -0.51 9.02", "C -4.38 0.15 11.14", "C -3.07 -0.25 11.81", "C -3.26 -0.65 13.27", "C -1.96 -1.04 13.97", "C -2.16 -1.53 15.41", "C -0.86 -1.92 16.11", "C -1.07 -2.44 17.53", "C 0.23 -2.82 18.25", "C -0.00 -3.36 19.66", "C 1.29 -3.74 20.40", "C 1.04 -4.28 21.81", "C 2.32 -4.67 22.54", "H -4.79 1.08 11.56", "H -5.14 -0.64 11.31", "H -2.63 -1.10 11.25", "H -2.35 0.59 11.73", "H -3.97 -1.49 13.33", "H -3.73 0.19 13.83", "H -1.26 -0.18 13.97", "H -1.46 -1.84 13.38", "H -2.67 -0.74 15.99", "H -2.84 -2.40 15.40", "H -0.18 -1.04 16.14", "H -0.33 -2.68 15.51", "H -1.74 -3.33 17.50", "H -1.61 -1.68 18.13", "H 0.77 -3.58 17.65", "H 0.89 -1.94 18.30", "H -0.66 -4.25 19.61", "H -0.55 -2.61 20.26", "H 1.83 -4.50 19.81", "H 1.95 -2.86 20.45", "H 0.50 -3.51 22.40", "H 0.36 -5.15 21.75", "H 2.11 -5.07 23.54", "H 3.00 -3.81 22.66", "H 2.87 -5.45 21.98"]}, "run_times": ["rev-vdW-DF2 relaxation of a molecule in VASP, with the learned potential PET-MAD-S choosing the steps, 2 runs (41 atoms): 335 to 336 s each on 32 vCPUs (AMD EPYC).", "single points of a molecule in VASP, in rev-vdW-DF2, optB88-vdW, BEEF-vdW (41 atoms): 373 s on 32 vCPUs (AMD EPYC).", "single points of a molecule in VASP, in r²SCAN+rVV10 (41 atoms): 443 s on 32 vCPUs (AMD EPYC).", "rev-vdW-DF2 relaxation of a molecule in VASP, with the learned potential PET-MAD-S choosing the steps (2 atoms): 160 s on 8 vCPUs (AMD EPYC).", "single points of a molecule in VASP, in rev-vdW-DF2, optB88-vdW, BEEF-vdW (2 atoms): 206 s on 8 vCPUs (AMD EPYC).", "single points of a molecule in VASP, in r²SCAN+rVV10 (2 atoms): 183 s on 8 vCPUs (AMD EPYC).", "search over packings with the learned potential PET-MAD-S and D3 (108 atoms): 690 s on 32 vCPUs (AMD EPYC).", "rev-vdW-DF2 relaxation in VASP, with the learned potential PET-MAD-S choosing the steps, 9 runs (56 to 108 atoms): 2,421 to 21,973 s each on 32 vCPUs (AMD EPYC, Intel Xeon).", "rev-vdW-DF2 relaxation in VASP, with the learned potential PET-MAD-S choosing the steps, 7 runs (16 to 28 atoms): 1,528 to 5,487 s each on 16 vCPUs (AMD EPYC).", "single points in VASP, in rev-vdW-DF2, optB88-vdW, BEEF-vdW, with spin, 8 runs (16 to 108 atoms): 2,346 to 10,323 s each on 32 vCPUs (AMD EPYC, Intel Xeon).", "single points in VASP, in r²SCAN+rVV10, with spin, 6 runs (16 to 108 atoms): 3,014 to 22,091 s each on 32 vCPUs (AMD EPYC, Intel Xeon).", "search over packings with the learned potential PET-MAD-S and D3, 2 runs (56 to 60 atoms): 291 to 420 s each on 16 vCPUs (AMD EPYC)."]}